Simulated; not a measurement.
{"subject": "Diffusion of Cl in place of Ni, with one Ni vacancy, along the coincidence interface of NiAl(110) with Si-terminated 3C-SiC(111)", "series": ["Vacancies, alone or with a guest, diffusing along the coincidence interface of NiAl(110) with Si-terminated 3C-SiC(111), in which the moving element changes", "Diffusion of Cl in place of Ni, with one Ni vacancy, along interfaces of NiAl (CsCl type), in which the liner or cap changes"], "method": "Plane-wave PAW r²SCAN, at a cutoff of 480 eV, with no spin–orbit coupling, zero-point energy, tunnelling or entropy. The periodic cell has 232 sites and one defect, 8.1 Å from its images. Its size is fixed, as are the atoms at its second interface, 12.2 Å away through the NiAl and 10.3 Å on the other side. The perfect crystal's cell has 128 sites, and meshes that are about as dense. A learned potential proposed the defect's forms and the hops between them, some of several atoms at once, from 4.5 Å into the NiAl, where heights are negative, to 1.0 Å beyond the interface. The guest wasn't tried on the sites of the SiC or inside that, where it may lie lower. An optimiser of ours then relaxed on r²SCAN's forces the forms that might be lowest, and the forms and saddles of the lowest routes, aiming at 0.03 eV/Å, on 3 k-points and with a Gaussian smearing of 0.25 eV. Those runs had no spin. It passed by those of the host's hops that the potential, corrected by the case's DFT results, put about 0.3 eV or more under their route's top. For some lesser hop it found only a path that stays under the route's top, and no saddle. Hops in which atoms pass from site to site in a ring round the cell, or that take an antisite about half its width from the rest of the defect, were left out. Each relaxed hop was traced from end to end, in steps that move no atom by more than about 1 Å, so a short one may have no points but its ends and its top. No frequencies were calculated. Each energy is a single point on 22 k-points, with a search for lower electronic states, extrapolated from a smearing of 0.15 eV. There the program solves a few k-points and interpolates to the rest, and the search's trials take a coarser mesh. The other methods are such single points on r²SCAN's deciding structures, on 22 k-points, scaled to their own volume of NiAl: PBEsol (390 eV, lengths × 0.9993) and RPBE (390 eV, lengths × 1.0186). Lengths, charges and moments are r²SCAN's. A route is a chain of hops that carries Cl on without end, at least partly along the named direction, and its migration barrier is its highest point over that defect's lowest form. A guest and its vacancy or extra atom travel together, within about half the cell's width, so routes on which they part are left out. Of the host's atoms only Ni was sent from site to site, so forms and routes with antisites weren't sought, though any that turned up count. They could raise or lower the barrier. Each migration barrier counts from the lowest state in its own cell, so where the interface binds the mover it can have a higher one than the crystal and still carry more.", "known_errors": "In random cases without a gap, a second search, twice as hard and on another potential, changed the easiest direction's value by 0.03 eV on average (2% of the mean value), and by over 0.1 eV in 4 of 32, and the other direction's by 0.02 eV on average (1% of the mean value), and by over 0.1 eV in 3 of 32. In tests, mostly of metals' grain boundaries, a new search in a cell of about twice the area changed the easiest direction's value by 0.15 eV on average (8% of the mean value), and by over 0.1 eV in 7 of 12, and the other direction's by 0.13 eV on average (6% of the mean value), and by over 0.1 eV in 3 of 11. One ordered boundary or interface at 0 K isn't a real one, which is more disordered and has many routes. ", "lab_check": "This sort missed its lab check, of activation energies along wires' interfaces. Differences between liners or caps were off by 0.39 eV, or 128% of their measured size. Real liners and caps are often amorphous, and ours are crystals.", "clean_interface": {"method": "r²SCAN", "surface_cells_of_wire_and_partner": [10, 14], "angle_between_their_shortest_lattice_vectors_deg": 10.9, "wire_strain_percent": 0, "partner_principal_strains_percent": [1.4, -0.6], "wire_thickness_A": 12.2, "partner_thickness_A": 10.4, "wire_atoms_in_a_full_layer": 20, "wire_atoms_added_at_the_interface": 0, "wires_outer_layers": [{"atoms": 20, "spacing_from_the_partners_first_layer_A": 2.3}], "pairs_across_the_interface": {"Al-C": {"shortest_A": 3.08}, "Al-Si": {"shortest_A": 2.46, "within_2.78_A": {"pairs_per_nm2": 5.2, "mean_A": 2.58}}, "Ni-C": {"shortest_A": 2.21, "within_2.4_A": {"pairs_per_nm2": 0.9, "mean_A": 2.21}}, "Ni-Si": {"shortest_A": 2.33, "within_2.82_A": {"pairs_per_nm2": 11.2, "mean_A": 2.45}}}, "work_of_separation_J_m2": 3.04, "work_of_adhesion_against_a_perfect_face_J_m2": 3.04, "work_of_parting_one_layer_within_the_wire_J_m2": 3.46, "found_by": "learned potentials' searches over translations and the number of the wire's formula units, with the lowest forms relaxed in r²SCAN. The orientation and termination were chosen, and the interface was kept sharp."}, "doubts": ["Some of these results are doubtful; see the notes after them."], "in_the_perfect_crystal": [{"defect": "Cl in place of Ni, with one Ni vacancy", "searched": {"PET-MAD": {"starts": 20, "forms": 4, "paths": 14}, "r²SCAN": {"forms": 2, "paths": 1}}, "forms": [{"form": "A", "Cl": {"neighbours_A": {"Al": [2.33, 2.33, 2.34, 2.34]}, "next_atom_beyond_those_A": 3.0, "Voronoi_volume_A3": 14.9, "from_the_nearest_Ni_site_A": 0.77, "Bader_charge_e": -1.24}, "emptiest_Ni_site_before_it_was_emptied": {"neighbours_A": {"Al": [2.48, 2.48, 2.48, 2.48, 2.48, 2.48, 2.48, 2.48], "Ni": [2.86, 2.86, 2.86, 2.86, 2.86, 2.86]}, "next_atom_beyond_those_A": 4.05, "Voronoi_volume_A3": 11.7}, "nearest_atom_to_that_site_now_A": 2.09, "Cl_to_that_A": 2.09, "over_the_lowest_form_eV": {"r²SCAN": 0.0}}, {"form": "B", "Cl": {"neighbours_A": {"Al": [2.41, 2.44, 2.58, 2.58, 2.61, 2.61, 2.78, 2.81], "Ni": [2.82, 2.83, 2.95, 3.0, 3.14, 3.15]}, "next_atom_beyond_those_A": 3.77, "Voronoi_volume_A3": 13.3, "from_the_nearest_Ni_site_A": 0.26, "Bader_charge_e": -1.2}, "emptiest_Ni_site_before_it_was_emptied": {"neighbours_A": {"Al": [2.48, 2.48, 2.48, 2.48, 2.48, 2.48, 2.48, 2.48], "Ni": [2.86, 2.86, 2.86, 2.86, 2.86, 2.86]}, "next_atom_beyond_those_A": 4.05, "Voronoi_volume_A3": 11.7}, "nearest_atom_to_that_site_now_A": 2.33, "Cl_to_that_A": 4.31, "over_the_lowest_form_eV": {"r²SCAN": 0.52}}], "main_hops": [{"hop": 1, "between_forms": ["A", "B"], "atoms_that_move_A": [["Ni", 2.96], ["Cl", 0.97]], "Cl_at_the_top": {"neighbours_A": {"Al": [2.29, 2.31]}, "next_atom_beyond_those_A": 2.54, "Voronoi_volume_A3": 13.9}, "top_over_its_two_ends_eV": {"r²SCAN": [3.03, 2.51]}, "top_over_the_lowest_form_eV": {"r²SCAN": 3.03}}], "lowest_route_in_any_direction": {"hops_in_a_repeat": 5, "repeat_A": 2.86, "highest_hop": 1, "migration_barrier_eV": {"r²SCAN": 3.03, "PBEsol": 2.79, "RPBE": 2.58}}}], "at_the_interface": [{"defect": "Cl in place of Ni, with one Ni vacancy", "searched": {"PET-MAD": {"starts": 278, "forms": 323, "paths": 525}, "r²SCAN": {"forms": 54, "paths": 41, "further_tops_looked_at": 24}}, "forms": [{"form": "A", "Cl": {"height_A": -0.62, "neighbours_A": {"Si": [2.15], "Ni": [2.36], "Al": [2.44]}, "next_atom_beyond_those_A": 2.74, "Voronoi_volume_A3": 16.7, "from_the_nearest_Ni_site_A": 1.06, "Bader_charge_e": -0.98}, "emptiest_Ni_site_before_it_was_emptied": {"height_A": -1.09, "neighbours_A": {"Al": [2.38, 2.41, 2.51, 2.53, 2.57, 2.59], "Si": [2.4], "Ni": [2.81, 2.88, 2.94]}, "next_atom_beyond_those_A": 3.02, "Voronoi_volume_A3": 13.1}, "nearest_atom_to_that_site_now_A": 1.63, "Cl_to_that_A": 3.98, "over_the_lowest_form_eV": {"r²SCAN": 0.0}}, {"form": "B", "Cl": {"height_A": -0.61, "neighbours_A": {"Si": [2.13], "Ni": [2.32], "Al": [2.48]}, "next_atom_beyond_those_A": 2.74, "Voronoi_volume_A3": 16.5, "from_the_nearest_Ni_site_A": 1.01, "Bader_charge_e": -0.99}, "emptiest_Ni_site_before_it_was_emptied": {"height_A": -0.95, "neighbours_A": {"Al": [2.43, 2.46, 2.47, 2.6, 2.61, 2.66], "Si": [2.59, 2.6], "Ni": [2.81, 2.81]}, "next_atom_beyond_those_A": 3.06, "Voronoi_volume_A3": 13.1}, "nearest_atom_to_that_site_now_A": 1.96, "Cl_to_that_A": 4.33, "over_the_lowest_form_eV": {"r²SCAN": 0.05}}, {"form": "C", "Cl": {"height_A": -0.68, "neighbours_A": {"Si": [2.13], "Al": [2.41]}, "next_atom_beyond_those_A": 2.68, "Voronoi_volume_A3": 19.8, "from_the_nearest_Ni_site_A": 1.34, "Bader_charge_e": -1.0}, "emptiest_Ni_site_before_it_was_emptied": {"height_A": -0.42, "neighbours_A": {"C": [2.21], "Si": [2.42, 2.42, 2.43], "Al": [2.53, 2.55, 2.6, 2.65], "Ni": [2.83, 2.88]}, "next_atom_beyond_those_A": 3.02, "Voronoi_volume_A3": 13.0}, "nearest_atom_to_that_site_now_A": 1.68, "Cl_to_that_A": 1.68, "host_atoms_well_off_their_sites": 2, "over_the_lowest_form_eV": {"r²SCAN": 0.12}}, {"form": "D", "Cl": {"height_A": -0.6, "neighbours_A": {"Si": [2.15], "Al": [2.26]}, "next_atom_beyond_those_A": 2.64, "Voronoi_volume_A3": 18.2, "from_the_nearest_Ni_site_A": 1.18, "Bader_charge_e": -1.05}, "emptiest_Ni_site_before_it_was_emptied": {"height_A": -0.95, "neighbours_A": {"Al": [2.43, 2.46, 2.47, 2.6, 2.61, 2.66], "Si": [2.59, 2.6], "Ni": [2.81, 2.81]}, "next_atom_beyond_those_A": 3.06, "Voronoi_volume_A3": 13.1}, "nearest_atom_to_that_site_now_A": 1.88, "Cl_to_that_A": 1.88, "over_the_lowest_form_eV": {"r²SCAN": 0.49}}, {"form": "E", "Cl": {"height_A": -0.63, "neighbours_A": {"Si": [2.16], "Al": [2.43], "Ni": [2.44]}, "next_atom_beyond_those_A": 2.8, "Voronoi_volume_A3": 16.7, "from_the_nearest_Ni_site_A": 1.24, "Bader_charge_e": -0.98}, "emptiest_Ni_site_before_it_was_emptied": {"height_A": -1.2, "neighbours_A": {"Si": [2.35], "Al": [2.38, 2.44, 2.46, 2.48, 2.51, 2.57], "Ni": [2.8, 2.89, 2.94, 2.95]}, "next_atom_beyond_those_A": 3.39, "Voronoi_volume_A3": 12.8}, "nearest_atom_to_that_site_now_A": 1.31, "Cl_to_that_A": 3.69, "host_atoms_well_off_their_sites": 1, "over_the_lowest_form_eV": {"r²SCAN": 0.61}}, {"form": "F", "Cl": {"height_A": -0.57, "neighbours_A": {"Al": [2.18], "Si": [2.19]}, "next_atom_beyond_those_A": 2.79, "Voronoi_volume_A3": 18.2, "from_the_nearest_Ni_site_A": 1.18, "Bader_charge_e": -1.03}, "emptiest_Ni_site_before_it_was_emptied": {"height_A": -1.16, "neighbours_A": {"Al": [2.36, 2.44, 2.51, 2.53, 2.54, 2.62], "Si": [2.42], "Ni": [2.84, 2.89, 2.96]}, "next_atom_beyond_those_A": 3.03, "Voronoi_volume_A3": 13.3}, "nearest_atom_to_that_site_now_A": 2.18, "Cl_to_that_A": 2.18, "over_the_lowest_form_eV": {"r²SCAN": 0.62}}, {"form": "G", "Cl": {"height_A": -0.58, "neighbours_A": {"Si": [2.17], "Ni": [2.23], "Al": [2.27]}, "next_atom_beyond_those_A": 2.78, "Voronoi_volume_A3": 15.8, "from_the_nearest_Ni_site_A": 1.43}, "emptiest_Ni_site_before_it_was_emptied": {"height_A": -0.42, "neighbours_A": {"C": [2.21], "Si": [2.42, 2.42, 2.43], "Al": [2.53, 2.55, 2.6, 2.65], "Ni": [2.83, 2.88]}, "next_atom_beyond_those_A": 3.02, "Voronoi_volume_A3": 13.0}, "nearest_atom_to_that_site_now_A": 2.12, "Cl_to_that_A": 4.01, "host_atoms_well_off_their_sites": 2, "over_the_lowest_form_eV": {"r²SCAN": 1.4}}, {"form": "H", "Cl": {"height_A": -0.64, "neighbours_A": {"Si": [2.17], "Al": [2.34, 2.7], "Ni": [2.52]}, "next_atom_beyond_those_A": 2.89, "Voronoi_volume_A3": 18.6, "from_the_nearest_Ni_site_A": 1.7}, "antisites": ["Al on Ni, 3.9 Å from the empty site"], "atoms_between_sites": ["Al", "Cl", "Ni"], "element_of_the_empty_site": "Ni", "emptiest_Ni_site_before_it_was_emptied": {"height_A": -1.22, "neighbours_A": {"Al": [2.39, 2.41, 2.43, 2.52, 2.58, 2.58], "Si": [2.39], "Ni": [2.8, 2.81, 2.84, 2.96]}, "next_atom_beyond_those_A": 3.31, "Voronoi_volume_A3": 12.9}, "nearest_atom_to_that_site_now_A": 1.83, "Cl_to_that_A": 3.33, "host_atoms_well_off_their_sites": 2, "over_the_lowest_form_eV": {"r²SCAN": 2.46}}], "main_hops": [{"hop": 1, "between_forms": ["B", "H"], "atoms_that_move_A": [["Cl", 2.7], ["Al", 2.22], ["Ni", 1.72], ["Al", 1.21]], "Cl_at_the_top": {"height_A": -1.16, "neighbours_A": {"Al": [2.3, 2.65, 2.81], "Ni": [2.5, 2.94, 2.96], "Si": [2.7]}, "next_atom_beyond_those_A": 3.11, "Voronoi_volume_A3": 18.5}, "top_over_its_two_ends_eV": {"r²SCAN": [3.1, 0.7]}, "top_over_the_lowest_form_eV": {"r²SCAN": 3.16}}, {"hop": 2, "between_forms": ["G", "D"], "atoms_that_move_A": [["Ni", 3.06], ["Ni", 0.97], ["Al", 0.81]], "Ni_at_the_top": {"height_A": -1.4, "neighbours_A": {"Al": [2.09, 2.19], "Ni": [2.23], "Si": [2.45]}, "next_atom_beyond_those_A": 2.74, "Voronoi_volume_A3": 14.4, "Bader_charge_e": -1.26}, "top_over_its_two_ends_eV": {"r²SCAN": [1.79, 2.7]}, "top_over_the_lowest_form_eV": {"r²SCAN": 3.19}}, {"hop": 3, "between_forms": ["one that isn't listed", "one that isn't listed"], "atoms_that_move_A": [["Ni", 2.99]], "Ni_at_the_top": {"height_A": -3.32, "neighbours_A": {"Al": [2.2, 2.22, 2.26, 2.3]}, "next_atom_beyond_those_A": 2.9, "Voronoi_volume_A3": 15.4}, "top_over_the_lowest_form_eV": {"r²SCAN": 3.49}}, {"hop": 4, "between_forms": ["one that isn't listed", "one that isn't listed"], "atoms_that_move_A": [["Ni", 2.73], ["Al", 0.95]], "Ni_at_the_top": {"height_A": -2.34, "neighbours_A": {"Al": [2.21, 2.27, 2.29, 2.3]}, "next_atom_beyond_those_A": 2.94, "Voronoi_volume_A3": 15.5}, "top_over_the_lowest_form_eV": {"r²SCAN": 3.52}}, {"hop": 5, "between_forms": ["F", "E"], "atoms_that_move_A": [["Ni", 3.71]], "Ni_at_the_top": {"height_A": 0.13, "neighbours_A": {"Si": [2.04, 2.15], "Al": [2.12, 2.22], "C": [2.16]}, "next_atom_beyond_those_A": 2.58, "Voronoi_volume_A3": 12.1, "Bader_charge_e": -1.65}, "top_over_its_two_ends_eV": {"r²SCAN": [2.98, 2.99]}, "top_over_the_lowest_form_eV": {"r²SCAN": 3.6}}], "lowest_route_along_[001]": {"highest_hop": 5, "migration_barrier_eV": {"r²SCAN": 3.6, "PBEsol": 3.46, "RPBE": 3.12}}, "lowest_route_along_[1-10]": {"highest_hop": 2, "migration_barrier_eV": {"r²SCAN": 3.19, "PBEsol": 3.11, "RPBE": 2.76}}}], "result": {"in the perfect crystal": {"migration_barrier_eV": {"r²SCAN": 3.03, "PBEsol": 2.79, "RPBE": 2.58}}, "along [001]": {"migration_barrier_eV": {"r²SCAN": 3.6, "PBEsol": 3.46, "RPBE": 3.12}}, "along [1-10]": {"migration_barrier_eV": {"r²SCAN": 3.19, "PBEsol": 3.11, "RPBE": 2.76}}, "segregation_energy_eV_negative_if_bound": {"r²SCAN": -2.78, "PBEsol": -2.37, "RPBE": -2.42}, "easiest_top_over_the_lowest_state_in_the_perfect_crystal_eV": {"r²SCAN": 0.41, "PBEsol": 0.74, "RPBE": 0.35}, "easiest_direction_less_the_perfect_crystal_eV": {"r²SCAN": 0.16, "PBEsol": 0.32, "RPBE": 0.18}, "agreement": "The methods agree on the sign. In r²SCAN, PBEsol and RPBE the migration barrier is higher along the interface. They span 0.16 eV, or 50% of the largest.", "with_the_segregation_energy_counted": {"about": "That difference plus the segregation energy is the change in the activation energy of the flux that this defect carries, while it's dilute and in equilibrium with the perfect crystal. A strongly bound one soon fills its sites, and then gains less. Another defect may carry more.", "easiest_direction_less_the_perfect_crystal_eV": {"r²SCAN": -2.62, "PBEsol": -2.05, "RPBE": -2.24}, "agreement": "The methods agree on the sign. In r²SCAN, PBEsol and RPBE that flux has a lower activation energy along the interface. They span 0.57 eV, or 22% of the largest."}, "log10_rates": {"about": "The common logarithm of (kT/h) exp(−E/kT), per second, with that migration barrier as E. The prefactor is assumed, and entropies and correlation are left out, so it may be off by a few powers of ten. It's for a defect that is already there.", "at_100_C": {"easiest direction": {"r²SCAN": -30.2, "PBEsol": -29.1, "RPBE": -24.4, "spread": 5.8}, "perfect crystal": {"r²SCAN": -28.0, "PBEsol": -24.8, "RPBE": -22.0, "spread": 6.0}}, "at_400_C": {"easiest direction": {"r²SCAN": -10.7, "PBEsol": -10.1, "RPBE": -7.5, "spread": 3.2}, "perfect crystal": {"r²SCAN": -9.5, "PBEsol": -7.7, "RPBE": -6.2, "spread": 3.3}}}}, "structures": {"of": "Cl in place of Ni, with one Ni vacancy, at the interface, relaxed in r²SCAN", "cell_A": [[0.0, 8.0993, 0.0], [-14.3177, 0.0, 0.0], [-0.8607, 0.5559, 22.5271]], "interface_at_z_A": 11.26, "symbols": "Al Al Al Al Al Al Al Al Al Al Si Si Si Si Si Si Si Si Si Si Si Si Si Si C C C C C C C C C C C C C C Ni Ni Ni Ni Ni Ni Ni Ni Ni Ni Al Al Al Al Al Al Al Al Al Al Al Al Al Al Al Al Al Al Al Al Al Al Al Al Al Al Al Al Al Al Al Al Al Al Al Al Al Al Al Al Al Al Al Al Al Al Al Al Al Al Si Si Si Si Si Si Si Si Si Si Si Si Si Si C C C C C C C C C C C C C C Si Si Si Si Si Si Si Si Si Si Si Si Si Si C C C C C C C C C C C C C C Si Si Si Si Si Si Si Si Si Si Si Si Si Si C C C C C C C C C C C C C C Ni Ni Ni Ni Ni Ni Ni Ni Ni Ni Ni Ni Ni Ni Ni Ni Ni Ni Ni Ni Ni Ni Ni Ni Ni Ni Ni Ni Ni Ni Ni Ni Ni Ni Ni Ni Ni Ni Ni Ni Ni Ni Ni Ni Ni Ni Ni Ni Cl", "lowest_form_A": [[3.6, -5.19, 22.38], [4.56, -1.76, 0.01], [6.37, -5.08, 22.5], [7.32, -1.6, 0.0], [9.15, -5.04, 22.47], [9.3, -0.97, 22.52], [12.08, -5.1, 22.45], [12.23, -1.12, 22.46], [0.71, -5.25, 22.44], [0.87, -1.23, 22.45], [12.34, -2.33, 19.96], [1.07, -2.9, 19.98], [4.13, -3.46, 20.0], [7.25, -4.01, 20.0], [10.3, -4.6, 19.94], [13.34, -5.19, 19.94], [2.07, -5.78, 19.99], [5.16, -6.37, 20.08], [8.26, -6.94, 20.05], [11.32, -7.52, 19.98], [0.05, 0.02, 19.97], [3.09, -0.55, 20.0], [6.19, -1.16, 19.96], [9.28, -1.75, 19.97], [-0.62, -3.47, 20.56], [2.45, -4.05, 20.63], [5.53, -4.59, 20.65], [8.61, -5.18, 20.53], [11.64, -5.78, 20.58], [0.36, -6.33, 20.63], [3.43, -6.91, 20.68], [6.54, -7.54, 20.73], [9.64, 0.0, 20.66], [12.68, -0.56, 20.57], [1.4, -1.14, 20.51], [4.49, -1.73, 20.64], [7.57, -2.28, 20.61], [10.65, -2.88, 20.56], [3.3, -7.8, 0.06], [3.07, -3.89, 0.06], [5.9, -7.74, 0.18], [5.03, -3.13, 22.41], [8.5, -7.68, 0.1], [8.68, -3.48, 0.05], [10.6, -7.08, 22.41], [11.54, -3.57, 0.05], [-0.55, -7.27, 22.4], [0.19, -3.8, 0.05], [4.48, -3.73, 1.99], [4.48, -7.77, 2.09], [7.28, -3.68, 1.99], [7.28, -7.72, 2.1], [10.14, -3.66, 1.98], [10.14, -7.69, 1.94], [13.04, -3.69, 1.95], [13.04, -7.74, 1.83], [1.62, -3.74, 1.97], [1.63, -7.79, 1.9], [4.43, -1.7, 4.03], [4.46, -5.74, 4.04], [7.32, -1.7, 4.03], [7.31, -5.73, 4.04], [10.19, -1.68, 3.98], [10.17, -5.74, 3.98], [13.08, -1.68, 3.93], [13.01, -5.75, 3.93], [1.59, -1.69, 3.96], [1.58, -5.75, 3.96], [4.42, -7.78, 6.03], [4.44, -3.74, 6.02], [7.35, -7.79, 6.05], [7.32, -3.76, 6.04], [10.22, -7.78, 5.96], [10.17, -3.76, 5.98], [13.06, -7.79, 5.91], [13.06, -3.74, 5.95], [1.55, -7.78, 5.98], [1.58, -3.73, 6.0], [4.41, -5.76, 8.0], [4.44, -1.71, 7.96], [7.33, -5.78, 8.14], [7.38, -1.74, 8.02], [10.25, -5.8, 8.1], [10.24, -1.76, 7.99], [13.0, -5.78, 8.04], [13.09, -1.73, 8.03], [1.5, -5.76, 8.01], [1.58, -1.71, 8.11], [4.36, -3.41, 10.03], [4.07, -8.39, 10.11], [7.35, -3.72, 10.06], [7.49, -7.86, 10.0], [10.24, -3.8, 9.99], [10.3, -7.86, 10.0], [12.97, -3.79, 9.98], [12.99, -7.78, 9.99], [1.49, -3.7, 10.01], [1.45, -7.8, 10.01], [3.13, -0.58, 12.49], [6.13, -1.21, 12.35], [9.18, -1.76, 12.31], [12.26, -2.31, 12.31], [1.02, -2.86, 12.4], [4.1, -3.47, 12.49], [7.18, -4.06, 12.48], [10.22, -4.66, 12.48], [13.37, -5.24, 12.37], [2.08, -5.79, 12.36], [5.13, -6.36, 12.78], [8.22, -6.91, 12.39], [11.28, -7.55, 12.47], [0.05, -0.08, 12.4], [4.47, -1.74, 13.13], [7.51, -2.31, 13.08], [10.57, -2.9, 13.01], [13.64, -3.48, 13.01], [2.39, -4.05, 13.07], [5.48, -4.61, 13.17], [8.54, -5.21, 13.12], [11.64, -5.8, 13.05], [0.39, -6.41, 13.02], [3.43, -6.93, 13.15], [6.51, -7.54, 13.06], [9.56, -0.02, 13.03], [12.65, -0.6, 13.05], [1.43, -1.16, 13.1], [1.41, -1.17, 14.98], [4.47, -1.74, 15.0], [7.53, -2.31, 14.96], [10.59, -2.9, 14.92], [13.66, -3.48, 14.92], [2.41, -4.05, 14.96], [5.49, -4.61, 15.04], [8.55, -5.22, 15.0], [11.63, -5.79, 14.95], [0.38, -6.38, 14.94], [3.42, -6.94, 15.03], [6.52, -7.54, 14.99], [9.58, -0.01, 14.93], [12.65, -0.59, 14.94], [2.77, -2.32, 15.6], [5.84, -2.87, 15.62], [8.9, -3.46, 15.58], [11.96, -4.05, 15.54], [0.71, -4.64, 15.55], [3.78, -5.2, 15.63], [6.85, -5.79, 15.63], [9.93, -6.37, 15.57], [12.99, -6.95, 15.55], [1.73, -7.52, 15.6], [4.82, 0.01, 15.61], [7.89, -0.58, 15.59], [10.95, -1.16, 15.55], [-0.3, -1.74, 15.56], [-0.3, -1.74, 17.46], [2.77, -2.32, 17.49], [5.85, -2.89, 17.5], [8.91, -3.46, 17.46], [11.97, -4.04, 17.43], [0.72, -4.62, 17.45], [3.79, -5.2, 17.52], [6.87, -5.79, 17.52], [9.93, -6.37, 17.47], [12.99, -6.94, 17.45], [1.74, -7.52, 17.48], [4.82, 0.01, 17.5], [7.9, -0.57, 17.48], [10.96, -1.16, 17.45], [1.07, -2.9, 18.08], [4.15, -3.46, 18.12], [7.21, -4.03, 18.1], [10.28, -4.62, 18.05], [13.33, -5.2, 18.05], [2.08, -5.78, 18.11], [5.16, -6.36, 18.17], [8.23, -6.95, 18.13], [11.29, -7.52, 18.08], [0.04, 0.02, 18.08], [3.12, -0.56, 18.11], [6.19, -1.14, 18.1], [9.26, -1.72, 18.08], [12.32, -2.3, 18.06], [3.05, -5.79, 1.97], [3.08, -1.72, 1.92], [5.85, -5.73, 1.97], [5.9, -1.66, 2.02], [8.67, -5.67, 1.94], [8.73, -1.61, 2.01], [11.54, -5.69, 1.88], [11.62, -1.65, 1.93], [0.14, -5.74, 1.92], [0.21, -1.69, 1.86], [3.02, -3.74, 3.98], [3.0, -7.75, 4.0], [5.88, -3.7, 4.01], [5.88, -7.78, 4.1], [8.74, -3.7, 3.98], [8.76, -7.78, 4.0], [11.61, -3.7, 3.97], [11.62, -7.78, 3.88], [0.16, -3.73, 3.96], [0.16, -7.75, 3.87], [2.96, -1.69, 6.04], [2.97, -5.76, 6.02], [5.9, -1.72, 6.04], [5.91, -5.8, 6.1], [8.78, -1.71, 6.01], [8.77, -5.79, 6.08], [11.64, -1.74, 5.98], [11.62, -5.75, 6.02], [0.16, -1.73, 6.01], [0.13, -5.75, 5.96], [2.98, -7.74, 8.05], [2.99, -3.79, 8.09], [5.9, -7.82, 8.0], [5.86, -3.7, 8.08], [8.85, -7.83, 8.0], [8.78, -3.8, 8.06], [11.66, -7.89, 7.92], [11.64, -3.72, 7.92], [0.11, -7.77, 7.98], [0.12, -3.75, 7.99], [2.71, -5.77, 10.08], [6.03, -1.6, 10.0], [8.87, -5.89, 10.18], [8.91, -1.76, 9.99], [11.57, -5.83, 10.85], [11.7, -1.82, 10.03], [0.0, -5.72, 10.06], [0.07, -1.68, 10.26], [4.96, -6.19, 10.65]], "top_of_the_easiest_route_A": [[3.6, -5.19, 22.38], [4.56, -1.76, 0.01], [6.37, -5.08, 22.5], [7.32, -1.6, 0.0], [9.15, -5.04, 22.47], [9.3, -0.97, 22.52], [12.08, -5.1, 22.45], [12.23, -1.12, 22.46], [0.71, -5.25, 22.44], [0.87, -1.23, 22.45], [12.34, -2.33, 19.96], [1.07, -2.9, 19.98], [4.13, -3.46, 20.0], [7.25, -4.01, 20.0], [10.3, -4.6, 19.94], [13.34, -5.19, 19.94], [2.07, -5.78, 19.99], [5.16, -6.37, 20.08], [8.26, -6.94, 20.05], [11.32, -7.52, 19.98], [0.05, 0.02, 19.97], [3.09, -0.55, 20.0], [6.19, -1.16, 19.96], [9.28, -1.75, 19.97], [-0.62, -3.47, 20.56], [2.45, -4.05, 20.63], [5.53, -4.59, 20.65], [8.61, -5.18, 20.53], [11.64, -5.78, 20.58], [0.36, -6.33, 20.63], [3.43, -6.91, 20.68], [6.54, -7.54, 20.73], [9.64, 0.0, 20.66], [12.68, -0.56, 20.57], [1.4, -1.14, 20.51], [4.49, -1.73, 20.64], [7.57, -2.28, 20.61], [10.65, -2.88, 20.56], [3.3, -7.8, 0.06], [3.07, -3.89, 0.06], [5.9, -7.74, 0.18], [5.03, -3.13, 22.41], [8.5, -7.68, 0.1], [8.68, -3.48, 0.05], [10.6, -7.08, 22.41], [11.54, -3.57, 0.05], [-0.55, -7.27, 22.4], [0.19, -3.8, 0.05], [4.49, -3.72, 1.98], [4.49, -7.76, 2.08], [7.27, -3.66, 1.99], [7.28, -7.7, 2.11], [10.14, -3.64, 1.99], [10.12, -7.68, 1.93], [13.03, -3.68, 1.95], [13.03, -7.73, 1.82], [1.62, -3.73, 1.97], [1.64, -7.78, 1.88], [4.44, -1.68, 4.03], [4.47, -5.71, 4.03], [7.31, -1.67, 4.06], [7.32, -5.7, 4.06], [10.18, -1.66, 3.98], [10.14, -5.71, 3.98], [13.06, -1.66, 3.92], [13.02, -5.72, 3.91], [1.6, -1.67, 3.94], [1.59, -5.73, 3.94], [4.41, -7.73, 6.02], [4.43, -3.68, 6.03], [7.37, -7.73, 6.09], [7.31, -3.7, 6.05], [10.18, -7.76, 5.96], [10.16, -3.72, 5.98], [13.11, -7.76, 5.81], [13.04, -3.72, 5.96], [1.56, -7.75, 5.93], [1.58, -3.69, 5.99], [4.4, -5.66, 8.06], [4.4, -1.63, 8.05], [7.37, -5.69, 8.2], [7.3, -1.63, 8.03], [10.28, -5.85, 8.14], [10.29, -1.64, 8.12], [13.06, -5.78, 7.9], [13.08, -1.69, 7.92], [1.56, -5.68, 7.99], [1.53, -1.62, 8.07], [4.37, -3.6, 10.04], [4.38, -7.66, 10.0], [7.21, -3.57, 9.99], [7.04, -7.68, 10.04], [9.99, -3.79, 10.02], [9.37, -7.65, 10.7], [12.71, -4.26, 9.96], [13.45, -7.49, 10.11], [1.52, -3.44, 10.08], [1.64, -7.72, 10.02], [3.09, -0.67, 12.38], [6.11, -1.23, 12.36], [9.17, -1.79, 12.3], [12.32, -2.32, 12.72], [1.08, -2.93, 12.46], [4.1, -3.5, 12.5], [7.13, -4.1, 12.52], [10.27, -4.67, 12.39], [13.38, -5.22, 12.37], [2.11, -5.79, 12.34], [5.14, -6.37, 12.39], [8.12, -6.97, 12.66], [11.34, -7.55, 12.31], [0.06, -0.01, 12.47], [4.46, -1.76, 13.12], [7.51, -2.35, 13.06], [10.59, -2.9, 13.04], [13.69, -3.5, 13.11], [2.42, -4.09, 13.12], [5.46, -4.66, 13.13], [8.55, -5.22, 13.13], [11.65, -5.81, 12.99], [0.41, -6.37, 13.06], [3.45, -6.99, 13.02], [6.44, -7.58, 13.11], [9.57, -0.03, 13.03], [12.65, -0.57, 13.12], [1.4, -1.18, 13.09], [1.4, -1.18, 14.97], [4.46, -1.75, 14.99], [7.52, -2.33, 14.95], [10.58, -2.9, 14.96], [13.69, -3.5, 14.99], [2.43, -4.08, 14.99], [5.48, -4.66, 15.01], [8.55, -5.22, 15.01], [11.63, -5.8, 14.91], [0.39, -6.37, 14.95], [3.44, -6.97, 14.94], [6.48, -7.56, 14.99], [9.58, -0.02, 14.94], [12.65, -0.57, 15.0], [2.77, -2.33, 15.6], [5.84, -2.9, 15.6], [8.89, -3.47, 15.58], [11.96, -4.06, 15.55], [0.73, -4.64, 15.6], [3.79, -5.24, 15.62], [6.85, -5.81, 15.62], [9.93, -6.38, 15.56], [13.0, -6.93, 15.57], [1.75, -7.53, 15.58], [4.8, -0.01, 15.62], [7.88, -0.59, 15.57], [10.94, -1.16, 15.57], [-0.3, -1.74, 15.59], [-0.29, -1.74, 17.48], [2.77, -2.32, 17.49], [5.84, -2.9, 17.48], [8.91, -3.47, 17.47], [11.97, -4.05, 17.44], [0.72, -4.63, 17.48], [3.8, -5.22, 17.51], [6.86, -5.8, 17.52], [9.93, -6.37, 17.47], [12.99, -6.93, 17.45], [1.75, -7.52, 17.47], [4.81, 0.0, 17.5], [7.89, -0.58, 17.47], [10.95, -1.16, 17.47], [1.08, -2.9, 18.09], [4.15, -3.47, 18.11], [7.21, -4.04, 18.1], [10.28, -4.62, 18.05], [13.34, -5.2, 18.06], [2.09, -5.79, 18.11], [5.16, -6.37, 18.17], [8.23, -6.95, 18.12], [11.3, -7.52, 18.08], [0.04, 0.02, 18.08], [3.12, -0.57, 18.11], [6.19, -1.15, 18.09], [9.26, -1.72, 18.08], [12.32, -2.31, 18.06], [3.06, -5.78, 1.96], [3.09, -1.71, 1.92], [5.86, -5.72, 1.97], [5.91, -1.65, 2.02], [8.67, -5.65, 1.94], [8.72, -1.6, 2.02], [11.53, -5.67, 1.88], [11.61, -1.63, 1.92], [0.14, -5.74, 1.91], [0.22, -1.68, 1.85], [3.03, -3.72, 3.98], [3.02, -7.73, 3.98], [5.89, -3.69, 4.0], [5.9, -7.74, 4.11], [8.72, -3.66, 3.98], [8.74, -7.77, 4.02], [11.6, -3.69, 3.98], [11.6, -7.73, 3.85], [0.17, -3.7, 3.95], [0.17, -7.72, 3.82], [2.98, -1.66, 6.03], [3.0, -5.71, 6.0], [5.86, -1.63, 6.06], [5.89, -5.73, 6.09], [8.78, -1.68, 6.06], [8.76, -5.74, 6.16], [11.62, -1.71, 5.98], [11.6, -5.74, 5.96], [0.18, -1.71, 5.95], [0.18, -5.71, 5.96], [2.96, -7.67, 7.97], [2.93, -3.63, 8.07], [5.84, -7.69, 7.98], [5.84, -3.68, 8.06], [8.86, -7.8, 8.16], [8.79, -3.63, 8.01], [11.78, -7.81, 7.69], [11.56, -3.79, 7.97], [0.16, -7.73, 7.96], [0.09, -3.71, 8.01], [2.88, -5.64, 10.04], [3.08, -1.48, 10.12], [5.7, -5.71, 10.14], [5.85, -1.56, 10.05], [8.25, -5.5, 10.93], [8.72, -1.66, 10.0], [0.32, -5.49, 10.05], [-3.04, 0.38, 9.87], [12.72, -2.07, 10.62]]}, "notes_on_the_results": {"doubts": ["For Cl in place of Ni, with one Ni vacancy, at the interface: its route along [001] passes a form with an atom on another element's site, and such routes weren't sought systematically.", "For Cl in place of Ni, with one Ni vacancy, at the interface: its route along [1-10] passes a form with an atom on another element's site, and such routes weren't sought systematically."]}, "run_times": ["search for forms and paths on the learned potential PET-MAD, 2 runs (231 atoms): 55 to 10,929 s each on 16 vCPUs (AMD EPYC, AMD EPYC 9755).", "r²SCAN relaxations of forms, paths and saddles in the DFT code, 25 runs (231 atoms): 13 to 328 s each on one H100.", "force constants on the learned potential PET-MAD, from which DFT's optimiser starts, 22 runs (231 atoms): 62 to 683 s each on 8 vCPUs (AMD EPYC, AMD EPYC 9755, Intel Xeon).", "search for forms and paths on the learned potential PET-MAD, 18 runs (127 to 231 atoms): 4 to 4,100 s each on 8 vCPUs (AMD EPYC, AMD EPYC 9755, Intel Xeon).", "r²SCAN single point, with a search for lower electronic states, in the DFT code, 16 runs (127 to 231 atoms): 33 to 65 s each on one H100.", "PBEsol stresses of the perfect crystal, for its lattice, in the DFT code (2 atoms): 5 s on 16 vCPUs (AMD EPYC).", "PBEsol single point, with a search for lower electronic states, in the DFT code, 5 runs (231 atoms): 23 to 31 s each on one H100.", "RPBE stresses of the perfect crystal, for its lattice, in the DFT code (2 atoms): 7 s on 16 vCPUs (AMD EPYC).", "RPBE single point, with a search for lower electronic states, in the DFT code, 5 runs (231 atoms): 23 to 36 s each on one H100.", "r²SCAN single point, with a search for lower electronic states, in the DFT code, 2 runs (128 to 232 atoms): 32 to 51 s each on one H200.", "PBEsol single point, with a search for lower electronic states, in the DFT code, 2 runs (128 to 232 atoms): 17 to 26 s each on one H200.", "RPBE single point, with a search for lower electronic states, in the DFT code, 2 runs (128 to 232 atoms): 20 to 22 s each on one H200.", "r²SCAN relaxations of forms, paths and saddles in the DFT code, 3 runs (127 atoms): 383 to 468 s each on 8 vCPUs (AMD EPYC).", "PBEsol single point, with a search for lower electronic states, in the DFT code, 2 runs (127 atoms): 138 to 267 s each on 16 vCPUs (AMD EPYC, Intel Xeon).", "RPBE single point, with a search for lower electronic states, in the DFT code, 2 runs (127 atoms): 76 to 86 s each on 16 vCPUs (AMD EPYC)."]}